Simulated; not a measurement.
{"formula": "La4Pd12Cu", "space_group": "Im-3m", "property": "orbital make-up of the electronic states", "method": {"name": "r²SCAN, with Löwdin's projections of the states", "program": "our DFT code", "known_error": "In our tests on 61 crystals, our DFT code and VASP agreed within 0.05 eV on a centre and 1 point on a share nine times in ten, but another choice of orbitals often changes a share by 10 to 60% of itself, and typically moves a centre by 0.1 eV, or by 0.3 for an early metal's d and 0.7 for a metal's p."}, "notes": ["Our DFT code projects the states on free atoms' orbitals, made orthogonal by Löwdin's method, and our own script averages over energy, so counts and shares are approximate.", "A shell's centre is the mean energy of the middle 80% of its filled states, over all its element's atoms, and its marks are the means around their 10% and 90% points. Its count includes its share of the bonds, so a formally empty shell has one too.", "Energies are from the Fermi level, and states are counted down to −12 eV, or −17 for La 5d. A shell may have gaps between its marks, so its centre is a mean and needn't be a level. Weight in a distant band can pull a mark far out, and the centre too.", "Densities of states are of both spins, and are converged to about 5%, except beside narrow peaks and in dips. Those at the Fermi level are averaged over about 0.1 eV, so beside a steep edge they take in its tail.", "The d shell of La is wide enough to take in part of the neighbours' states, so its weight in the filled states and at the Fermi level can be too high.", "The f shell of La is empty in the free atom, so its count is mixed in from other states, and its weight in the filled states and at the Fermi level depends much on the projection."], "caution": "Some of these results are doubtful; see the notes after them.", "values": {"filled_shells": {"La 5d": {"electrons_per_atom": 2.1, "centre_eV": -3.07, "lower_mark_eV": -4.6, "upper_mark_eV": -0.8}, "La 4f": {"electrons_per_atom": 0.2, "centre_eV": -2.57, "lower_mark_eV": -4.1, "upper_mark_eV": -1.0}, "Pd 4d": {"electrons_per_atom": 9.3, "centre_eV": -2.93, "lower_mark_eV": -4.4, "upper_mark_eV": -1.4}, "Cu 3d": {"electrons_per_atom": 9.7, "centre_eV": -2.49, "lower_mark_eV": -4.0, "upper_mark_eV": -1.3}}, "states_at_the_fermi_level_per_eV_per_atom": 0.22, "mean_states_per_eV_per_atom_in_ranges_from_the_fermi_level": {"−1.5 to 0 eV": 0.8, "−0.3 to 0 eV": 0.2, "0 to 0.3 eV": 0.19, "0 to 1.5 eV": 0.33}, "shares_at_the_fermi_level_percent": {"La 5d": 27, "Pd 4d": 19, "Cu 3d": 5, "La 4f": 3, "the rest": 47}, "states_at_the_fermi_level_per_eV_per_atom_of_its_element": {"La 5d": 0.26, "La 4f": 0.024, "Pd 4d": 0.059, "Cu 3d": 0.18}}, "structure": {"cell": {"a": 8.569}, "sites": [["La", "8c", 0.25, 0.25, 0.25], ["Pd", "12d", 0.25, 0, 0.5], ["Pd", "12e", 0.2887, 0, 0], ["Cu", "2a", 0, 0, 0]], "relaxed_in": "r²SCAN", "starting_structure": "a guess, made by putting other elements into another crystal's structure, and relaxing or resizing it with learned potentials"}, "ground_state": {"method": "r²SCAN", "program": "our DFT code", "energy_above_hull_meV_per_atom": 0, "magnetic_order": "none"}, "notes_on_the_results": {"notes": ["Within 1.5 eV of the Fermi level the density of states, per eV and atom and averaged over about 0.1 eV, is highest (2.27) at −1.35 eV. Within 1.5 eV of the Fermi level it is lowest (0.084) at +0.35 eV.", "The rest of the states lies in shells that aren't named, such as most elements' outer s, or in no orbital, as between the atoms. At the Fermi level it is so large that the named shells are a poor description. Most metals' empty p shells aren't projected on, so their neighbours' counts and shares take in part of that weight."]}, "run_times": {"this_property": ["Our DFT code, r²SCAN single point with density of states (17 atoms, 6×6×6 k-mesh, 11×11×11 k-mesh for the density of states): 25 s on 16 vCPUs (AMD EPYC)."]}}